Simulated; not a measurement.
{"series": "Adsorption of the hydrides of group 15 on β-Si₃N₄(0001) with 6.0 OH and 6.0 NH per nm²", "what_changes": "the element", "about": "These values are gathered from the members' own records, and the series may have further members that aren't given here. A pair of members is compared in the methods that have both. The methods disagree on it if two put it in opposite orders, each by more than any stated margin, and it's otherwise too close to tell if one is within that margin. Signs are counted likewise. A percentage is null where the mean size is within the margin. Agreement between methods doesn't show that they're right.", "quantities": [{"quantity": "adsorption energy, in eV", "methods_and_checks": ["Plane-wave PAW DFT, with one adsorbate in a periodic slab's cell. A learned potential proposed the poses, r²SCAN+rVV10 relaxed the best, and the other functionals took its lowest structure, which they relaxed again on metals and left as it was elsewhere, so another form may be lower in them. Each value is for the lowest structure found in which the adsorbate stays whole, counted from the clean slab and the free adsorbate, and is negative for binding. A member that reacted in every start, or in effect in its lowest structure, is missing. Reactions weren't searched for and no barrier was calculated, so a member with no remark on a lower product may be only metastable too. Members can also differ in their cell, as each one's coverage shows, and unlike surfaces in their slab's thickness and in how fully they're ended."], "members": [{"member": "NH3", "note": "0.7 per nm²; hydrogen-bonded; counted from a metastable form of the clean slab; its class is unchecked against measurements", "r²SCAN+rVV10": -0.67, "rev-vdW-DF2": -0.66, "RPBE-D3": -0.62, "HSE06-D3": -0.67, "ωB97M-V": -0.59}, {"member": "PH3", "note": "0.7 per nm²; no bond to the surface; counted from a metastable form of the clean slab; its class is unchecked against measurements", "r²SCAN+rVV10": -0.33, "rev-vdW-DF2": -0.28, "RPBE-D3": -0.28, "HSE06-D3": -0.38, "ωB97M-V": -0.35}, {"member": "AsH3", "note": "0.7 per nm²; no bond to the surface; counted from a metastable form of the clean slab; its class is unchecked against measurements", "r²SCAN+rVV10": -0.3, "rev-vdW-DF2": -0.24, "RPBE-D3": -0.27, "HSE06-D3": -0.38, "ωB97M-V": -0.33}], "agreement": {"margin": 0.05, "all methods": {"on_each_member's_sign": {"agree": 3, "disagree": 0}, "on_each_pair's_order": {"agree": 2, "disagree": 0, "too_close_to_tell": 1}}, "rev-vdW-DF2 against r²SCAN+rVV10": {"on_each_member's_sign": {"agree": 3, "disagree": 0}, "on_each_pair's_order": {"agree": 2, "disagree": 0, "too_close_to_tell": 1}, "mean_difference": 0.04, "mean_absolute_difference_as_percent_of_the_mean_size": 9.2, "mean_absolute_difference_in_changes_between_members_as_percent_of_their_mean_size": 13.5}, "RPBE-D3 against r²SCAN+rVV10": {"on_each_member's_sign": {"agree": 3, "disagree": 0}, "on_each_pair's_order": {"agree": 2, "disagree": 0, "too_close_to_tell": 1}, "mean_difference": 0.0433, "mean_absolute_difference_as_percent_of_the_mean_size": 10.0, "mean_absolute_difference_in_changes_between_members_as_percent_of_their_mean_size": 5.4}, "HSE06-D3 against r²SCAN+rVV10": {"on_each_member's_sign": {"agree": 3, "disagree": 0}, "on_each_pair's_order": {"agree": 2, "disagree": 0, "too_close_to_tell": 1}, "mean_difference": -0.0433, "mean_absolute_difference_as_percent_of_the_mean_size": 10.0, "mean_absolute_difference_in_changes_between_members_as_percent_of_their_mean_size": 21.6}, "ωB97M-V against r²SCAN+rVV10": {"on_each_member's_sign": {"agree": 3, "disagree": 0}, "on_each_pair's_order": {"agree": 2, "disagree": 0, "too_close_to_tell": 1}, "mean_difference": 0.01, "mean_absolute_difference_as_percent_of_the_mean_size": 10.0, "mean_absolute_difference_in_changes_between_members_as_percent_of_their_mean_size": 29.7}}}]}